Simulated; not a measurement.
{"formula": "Ga2Al2As2O9", "space_group": "Pbam", "property": "band gap", "method": {"name": "HSE06, without phonons or spin–orbit coupling, but for the values that name the coupling", "program": "dft"}, "notes": ["HSE06's band edges were sought on its k-mesh, at points where the ground state's bands lie at or near their edges, and where its own levels pointed to a narrower gap. So a place that symmetry doesn't fix is usually taken from those bands, and is only rough.", "Coordinates of k are in the reciprocal axes of the conventional cell."], "values": {"band_gap_eV": 5.0, "gap_type": "indirect", "valence_top_at": "near k = (0, 0.09, 0)", "conduction_bottom_at": "zone-boundary point k = (0, 0, 0.5)", "least_direct_gap_eV": 5.1, "least_direct_gap_at": "near k = (0, 0.09, 0.5)", "band_gap_with_spin_orbit_eV": 4.99}, "structure": {"cell": {"a": 7.787, "b": 7.935, "c": 5.645}, "sites": [["Ga", "4g", 0.1559, 0.3376, 0], ["Al", "4e", 0, 0, 0.245], ["As", "4h", 0.1892, 0.6851, 0.5], ["O", "2c", 0, 0.5, 0], ["O", "4g", 0.1177, 0.8988, 0], ["O", "4h", 0.1354, 0.9082, 0.5], ["O", "8i", 0.1501, 0.1942, 0.2664]], "relaxed_in": "r²SCAN", "starting_structure": "a guess, made by putting other elements into another crystal's structure, and relaxing or resizing it with learned potentials"}, "ground_state": {"method": "r²SCAN", "program": "dft", "energy_above_hull_meV_per_atom": 0, "band_gap_eV": 4.09, "magnetic_order": "none"}, "notes_on_the_results": {"notes": ["The gap with spin–orbit coupling is HSE06's, less the 0.01 eV that the coupling takes from the gap in r²SCAN on this structure."], "on_the_method": {"known_error": "In our tests on crystals other than halides to which it gave 4 to 6 eV, HSE06 missed 14 measured band gaps by 0.4 eV on average, nearly always too narrow, and 28 edges of absorption by as much, either way."}}, "run_times": {"this_property": ["HSE06 single point with band energies (30 atoms, 16 k-points, bands at 2 k-points): 37 s on 16 vCPUs (AMD EPYC).", "r²SCAN+SOC single point with band energies (30 atoms, 24 k-points, with a search for the band edges over many further k-points): 31 s on 16 vCPUs (AMD EPYC).", "Together these used 18 vCPU-minutes.", "Of these, the runs added for a study of the band edges with spin–orbit coupling (methods run: r²SCAN+SOC) used 8.3 vCPU-minutes.", "A calculation may also rest on runs that weren't added for it."]}}